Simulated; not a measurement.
{"formula": "VAt2Cl", "space_group": "Cmcm", "property": "a calculation that gave no result", "of": {"calculation": "magnetocrystalline anisotropy", "settings": {"functional": "r2SCAN", "self-consistent": false}}, "method": {"name": "magnetocrystalline anisotropy, for the crystal as relaxed in r²SCAN+rVV10", "program": "dft"}, "notes": ["The remaining notes are on the crystal's structure and ground state.", "Nearly all the compounds of At from which the hull is built are copies of like elements' compounds, so a missing competing phase is likelier than usual.", "Spin–orbit coupling, left out unless a result names it, is strong in At. In our r²SCAN tests it raised four astatides' formation energies by 0.2 eV per At atom, lowered KAtF₄'s by as much, and narrowed the astatides' gaps by up to 0.9 eV.", "r²SCAN+rVV10 can give a metal moments that are too large, or that the real one lacks, and can choose the wrong order."], "structure": {"cell": {"a": 13.133, "b": 6.363, "c": 6.317}, "sites": [["V", "4a", 0, 0, 0], ["At", "8g", 0.1515, 0.2037, 0.25], ["Cl", "4c", 0, 0.7221, 0.25]], "relaxed_in": "r²SCAN+rVV10", "starting_structure": "a guess, made by putting other elements into another crystal's structure, with its cell estimated from like compounds, by learned potentials and a fit to DFT's volumes"}, "ground_state": {"method": "r²SCAN+rVV10", "program": "dft", "energy_above_hull_meV_per_atom": 42, "magnetic_order": "ferromagnetic"}, "notes_on_the_results": {"notes": ["The anisotropy is not settled, since spin–orbit coupling cants the spins or mixes the levels too strongly for second variation to hold. Second variation gives K = 0.41 MJ/m³, which isn't given as a value. Spin–orbit coupling is added to the collinear state by second variation. In r²SCAN the spin moments within atomic spheres are V 1.88, At −0.09 μB. The net spin moment gives μ₀M = 0.18 T. The finest k-mesh has 4,374 points, with 148 empty bands and a smearing of 0.1 eV."]}, "run_times": {"this_calculation": ["r²SCAN single point with force-theorem magnetic anisotropy, 3 runs (8 atoms, 162 k-points, spin-polarised): from 58 s to 9.9 min (4,374-point k-mesh for the non-self-consistent bands) on 16 vCPUs (Intel Xeon), summing to 16 min.", "pymatgen, Ewald sums of magnetic dipoles: 1 s on 4 vCPUs (AMD EPYC).", "Together these used 4.2 vCPU-hours."]}}